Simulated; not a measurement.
{"formula": "La3MnSi2", "space_group": "Pnma", "property": "magnetic ground state among collinear orders", "method": {"name": "r²SCAN", "program": "dft", "known_error": "On metals of V to Ni other than oxides and halides in our tests, it told rightly whether a magnet has a net moment or is an antiferromagnet in 82 of 96, made strong magnets' net moments 14% too large on average, and gave moments to 13 of 22 that have no magnetic order. Its competing phases and elements may have used any of our builds. Put on one zero, their energies agreed within 0.13 meV per atom in nine of ten, but about one magnetic run in fifty ended in another state."}, "notes": ["The moments are spins alone, and a site's is that within a sphere whose radius is about 0.4 of its atom's shortest bond.", "A label such as La1 counts that element's sites, in the structure's order.", "Moments that are too large can reverse the polarisation's sign, as they do in iron.", "In our tests r²SCAN made most magnetic metals' net moments too large, a few by over half. A weak moment can be several times too large, and even a large one may not be real."], "caution": "Some of these results are doubtful; see the notes after them.", "structure": {"cell": {"a": 12.168, "b": 4.398, "c": 12.166}, "sites": [["La", "4c", 0.059, 0.25, 0.1161], ["La", "4c", 0.2, 0.25, 0.7993], ["La", "4c", 0.3812, 0.25, 0.0581], ["Mn", "4c", 0.132, 0.25, 0.3636], ["Si", "4c", 0.3023, 0.25, 0.4851], ["Si", "4c", 0.4627, 0.25, 0.8148]], "relaxed_in": "r²SCAN", "starting_structure": "a guess, made by putting other elements into a known structure and scaling its cell"}, "values": {"magnetic_order": "ferromagnetic", "kind_of_order_is_decided_in_this_method": true, "net_moment_μB_per_formula_unit": 2.18, "magnetisation_T": 0.16, "site_moments_μB": {"La1": -0.19, "La2": -0.18, "La3": -0.2, "Mn": 3.63}, "spin_polarisation_at_fermi_level_percent": -55, "list_of_orders": [{"order": "parallel spins", "energy_meV_per_magnetic_atom": 0}, {"order": "spins opposed in half of the Mn–Mn pairs at 4.40 Å, 1/4 at 5.12 Å and half at 6.68 Å", "energy_meV_per_magnetic_atom": 36}, {"order": "spins opposed in none of the Mn–Mn pairs at 4.40 Å, all at 5.12 Å and half at 6.68 Å", "energy_meV_per_magnetic_atom": 37}, {"order": "spins opposed in none of the Mn–Mn pairs at 4.40 Å, none at 5.12 Å and all at 6.68 Å", "energy_meV_per_magnetic_atom": 39}, {"order": "spins opposed in all of the Mn–Mn pairs at 4.40 Å, half at 5.12 Å and all at 6.68 Å", "energy_meV_per_magnetic_atom": 63}]}, "ground_state": {"method": "r²SCAN", "program": "dft", "energy_above_hull_meV_per_atom": 9}, "notes_on_the_results": {"notes": ["By their coarse meshes of k-points, the list's energies can be several meV off.", "The polarisation is averaged over about 0.1 eV, and is negative since it favours the minority spin.", "This is the lowest state found from 11 collinear starts. The list's distances and energies, per Mn, are from rougher runs with fewer k-points, on the structure relaxed from parallel spins. With the two compared states relaxed and with the full k-points, the best other state (spins opposed in none of the pairs at 4.40 Å, none at 5.12 Å and all at 6.68 Å) lies 27 meV per Mn higher. The list leaves out further states, from +58 up."]}}